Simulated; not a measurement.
{"material": "Fd-3m TiW(111) [bcc (111)] on R-3m KNdTe₂(0001)", "family": "metals on semiconductors and insulators", "design": {"substrate": "KNdTe2", "film": "TiW", "fit": 1}, "method": "One abrupt interface between two stoichiometric slabs in vacuum, at 0 K, with the film strained to the substrate. Indices are on the axes of each space group's standard setting. Each crystal was relaxed beforehand in r²SCAN+rVV10 in VASP. The learned potential PET-MAD ranked its faces and endings, and with D3 chose the arrangement, and but for magnetic metals and some other magnets set the film's thinning and inner displacements and each slab's far face, which DFT holds as they are. r²SCAN+rVV10 in our DFT code (PAW, 480 eV, dipole correction) relaxed up to 6 Å on each side of the interface, and the same atoms of each slab alone, for up to three pairs of endings. The values are those of the pair with the highest work of separation less the cost of its two cuts, which is the potential's less what the bare slabs gain in DFT. Band edges are those of the unstrained bulk crystals in HSE06, plus any spin–orbit shift from r²SCAN in VASP, lined up by the atoms' potentials in each slab's middle, and followed to the interface along any field there.", "check_against_measurements": {"summary": "The barriers were compared with published measurements on 249 pairs, whatever face was measured and with a pair's two barriers related by its measured gap, and were 0.45 eV off for electrons and 0.53 for holes (root mean square), with the largest misses on wide gaps. Their differences between two substrates under one metal beat predicting none, though for electrons only narrowly without the gaps of over 5 eV, but those between two metals on one substrate didn't: they were 0.44 eV off against 0.38, though 70% of those measured at 0.2 eV or more had the right sign. The works were compared with those of 62 pairs, mostly from liquid drops on ceramics or glass and then raised by 28% (the median by which the solid metals' calculated surface energies exceed their liquids' measured surface tensions), and were 0.76 J/m² too high on average, most of all on nitrides, SiC and diamond, and their differences were worse than predicting none (1.04 against 0.54 J/m²). The dipole is unchecked. Where two metals' barriers were calculated to differ by 0.65 eV or more, the measured difference was typically a third of that, so a ranking of metals is the calculation's, and may not hold in real contacts. The 25 electron barriers that were calculated at 0.6 eV or less, with 1.5 eV or more for holes, were 0.5 eV too low on average. About a fifth of the library was added after this comparison: most of its magnets, ordered alloys and semimetals, every crystal of over 24 atoms, and those with Pr, Nd or a noble gas. Eleven electron barriers with those metals, seven of them Cr's, were then 0.77 eV off, or 0.43 without Cr on BN, which was 2.2 eV too low. Three more were stopped unfinished.", "properties": {"electron barrier": {"bar": "missed, with an error in a change of substrate of 0.63 eV, against a bar of 0.40 and 1.31 for predicting no change", "least_change_taken_as_resolved": "0.65 eV"}, "hole barrier": {"bar": "missed, with an error in a change of substrate of 0.80 eV, against a bar of 0.40 and 1.71 for predicting no change", "least_change_taken_as_resolved": "0.8 eV"}}, "failed": {"a barrier's change between two metals on one substrate": "an error of 0.44 eV, against a bar of 0.40 and 0.38 for predicting no change", "work of separation": "an error in a change of 1.04 J/m², against a bar of 0.45 and 0.54 for predicting no change"}}, "known_limit": "Against measurements of liquid metals on crystals with a gap, this method's works of separation did worse than predicting no change. They are those of ideal, clean faces, and can be many times the measured ones, above all on diamond, SiC and nitrides.", "warnings": ["Under this face, TiW's ordered cell has planes with unlike shares of Ti and W, where a random alloy's are alike. So its bare levels and the values belong to this ordering and ending, and needn't be the alloy's.", "The 4f electrons of Nd are held in the core, as for a trivalent atom, by pslibrary's PAW files with an added f projector that was set by agreement with VASP.", "In real KNdTe₂, 4f levels can lie inside this gap, which may then be narrower, and neither code has them.", "TiW is a small ordered cell, which stands for a crystal whose mixed atoms are usually disordered.", "Nothing tests how far the two crystals would react in time, or whether this interface could be grown. Other faces, endings or oxygen contents can give very different values."], "caution": "Some of these results are doubtful; see the notes after them.", "substrate": {"formula": "KNdTe2", "space_group": "R-3m", "lattice_lengths_A": [4.596, 4.596, 24.346], "face": "(0001)", "cells_in_the_ending": 2, "outer_planes_before_relaxing": "K, Te₂ at 2.3 Å", "on_the_relaxed_bare_face": "each element's outermost atom lies at a depth of 0.0 Å for K, 1.9 Å for Te and 3.7 Å for Nd", "hse06_gap_eV": 1.59, "r2scan_rvv10_gap_without_spin_orbit_coupling_eV": 1.52, "spin_orbit_coupling_included": true, "bare_ionisation_energy_eV": 2.22, "bare_electron_affinity_eV": 0.63}, "film": {"formula": "TiW", "space_group": "Fd-3m", "lattice_lengths_A": [6.341, 6.341, 6.341], "face": "(111)", "cells_in_the_ending": 1, "outer_planes_before_relaxing": "Ti, Ti at 0.9 Å, W at 1.8 Å, W at 2.7 Å", "on_the_relaxed_bare_face": "each element's outermost atom lies at a depth of 0.0 Å for Ti and 1.6 Å for W", "note": "The lattice lengths are the unstrained crystal's, and the bare levels the strained film's.", "bare_work_function_eV": 3.33}, "fit": "2 cells of TiW(111) on 2 of KNdTe₂(0001), with [10-1] along [11-20], in 36.6 Å² and 56 atoms; the film is strained by +2.5% and +2.5% in the plane and −2.6% along its normal", "values": {"electron_barrier_eV": 0.15, "hole_barrier_eV": 1.44, "work_of_separation_J_per_m2": 1.03, "shortest_distance_across_A": 2.93, "interface_dipole_eV": 2.55}, "standard_errors": {"electron_barrier_eV": 0.2, "hole_barrier_eV": 0.2, "interface_dipole_eV": 0.2}, "definitions": {"electron_barrier_eV": "The substrate's conduction edge less the Fermi level.", "hole_barrier_eV": "The Fermi level less the substrate's valence edge.", "work_of_separation_J_per_m2": "The energy to part the interface into two relaxed slabs, with the film still strained.", "shortest_distance_across_A": "The shortest distance between an atom of the substrate and one of the film.", "interface_dipole_eV": "How far joining raises the film's levels against the substrate's, from where a common vacuum level puts them.", "standard_errors": "Rough allowances for tied endings, a field in a slab, charge in r²SCAN's bands or a semimetal's gap on the k-mesh. They aren't statistical, and leave out the method's own error."}, "search": ["the learned potential PET-MAD, with D3's dispersion, relaxed 48 placings of 3 pairs of endings, and has a work of separation of 0.93 J/m² for this one", "KNdTe₂(0001) is made neutral by a partly filled outer plane, and ends, before relaxing and in 2 cells of its face, in K, Te₂ at 2.3 Å", "TiW ends, before relaxing and in one cell of its face, in Ti, Ti at 0.9 Å, W at 1.8 Å, W at 2.7 Å", "TiW's indices are on its ordered cell's axes, and its (111) is the (111) face of its parent bcc", "the potential has no spin, and was given La in place of Nd"], "other_endings": ["in the same DFT with TiW ending in Ti, W at 0.9 Å, W at 1.8 Å, Ti at 2.7 Å, which ranks 0.10 J/m² behind: electron barrier 0.15 eV, hole barrier 1.44 eV, dipole +2.58 eV and work of separation 0.79 J/m², with a bare work function of 3.37 eV for TiW and Ti–Te nearest across (its joined cell's furthest atom, of K, moved 0.72 Å; less sure, for charge in r²SCAN's own bands)", "in the same DFT with TiW ending in W, W at 0.9 Å, Ti at 1.8 Å, Ti at 2.7 Å, which ranks 0.39 J/m² behind: electron barrier 0.31 eV, hole barrier 1.28 eV, dipole +3.56 eV and work of separation 0.62 J/m², with a bare work function of 4.50 eV for TiW and W–Te nearest across (its joined cell's furthest atom, of K, moved 0.95 Å)"], "bonding": "shortest distance across 2.93 Å (Ti–Te, the film's atom first); contacts within 1.17 times their covalent radii and 0.7 Å of both atoms' shortest: Ti–Te 10.9 per nm² at 2.93–3.36 Å, Ti–K 10.9 per nm² at 3.20–3.78 Å, W–K 2.7 per nm² at 3.36 Å", "structure": {"cell_A": [[-2.298, 3.98, 0.0], [-6.893, -3.98, 0.0], [0.0, 0.0, 51.2]], "symbols": "K Te Te Nd Nd Te Te K K Te Te Nd Nd Te Te K K Te Te Nd Nd Te Te K W W Ti Ti W W Ti Ti W W Ti Ti W W Ti Ti W W Ti Ti W W Ti Ti W W Ti Ti W W Ti Ti", "substrate_atoms": 24, "positions_from_the_learned_potential_A": [[-4.62, -0.02, 6.58], [-6.92, -1.34, 8.53], [-4.57, 2.66, 8.51], [-2.28, 1.33, 10.34], [-6.91, 1.31, 10.35], [-4.6, -0.0, 12.16], [-0.0, -0.0, 12.16], [-2.3, -1.33, 14.44], [-6.89, -1.33, 14.44], [-4.6, -2.65, 16.73], [-2.3, 1.33, 16.73], [-0.0, 0.0, 18.5], [-4.6, 0.0, 18.5], [-2.3, -1.33, 20.27], [-6.89, -1.33, 20.27], [-2.3, 1.33, 22.56], [-4.6, -2.65, 22.56], [-4.6, 0.0, 24.84], [-6.89, -3.98, 24.84], [-6.91, -1.33, 26.56], [-2.27, -1.31, 26.68], [-2.15, 1.41, 28.55], [-4.76, -2.74, 28.45], [-4.58, 0.02, 29.95], [-4.57, -2.63, 44.62], [-4.57, 0.02, 43.92], [-2.27, -1.3, 43.27], [-4.57, -2.63, 42.2], [-4.57, 0.02, 41.34], [-2.27, -1.3, 40.45], [-4.57, -2.63, 39.56], [-4.57, 0.02, 38.67], [-2.27, -1.3, 37.78], [-4.57, -2.63, 36.89], [-4.57, 0.02, 36.0], [-2.24, -1.29, 35.1], [-4.55, -2.62, 34.16], [-4.52, 0.05, 33.37], [-2.35, -1.36, 32.48], [-5.09, -2.94, 31.51], [-2.27, 1.35, 44.62], [-6.86, -3.96, 43.92], [-6.86, -1.3, 43.27], [-2.27, 1.35, 42.2], [-6.87, -3.96, 41.34], [-6.87, -1.3, 40.45], [-2.27, 1.35, 39.56], [-6.86, -3.96, 38.67], [-6.86, -1.3, 37.78], [-2.27, 1.35, 36.89], [-6.86, -3.95, 36.01], [-6.89, -1.32, 35.18], [-2.3, 1.33, 34.16], [-0.04, -0.02, 33.27], [-6.78, -1.25, 32.74], [-1.91, 1.54, 31.56]], "relaxed_positions_A": [[-4.62, -0.02, 6.58], [-6.92, -1.34, 8.53], [-4.57, 2.66, 8.51], [-2.28, 1.33, 10.34], [-6.91, 1.31, 10.35], [-4.6, 0.0, 12.16], [0.0, 0.0, 12.16], [-2.3, -1.33, 14.44], [-6.89, -1.33, 14.44], [-4.6, -2.65, 16.73], [-2.3, 1.33, 16.73], [0.0, 0.0, 18.5], [-4.6, 0.0, 18.5], [-2.3, -1.33, 20.27], [-6.89, -1.33, 20.27], [-2.3, 1.33, 22.56], [-4.6, -2.65, 22.56], [-4.6, 0.0, 24.84], [-6.89, -3.98, 24.84], [-6.93, -1.35, 26.54], [-2.3, -1.33, 26.67], [-2.16, 1.41, 28.55], [-4.75, -2.74, 28.31], [-4.73, -0.08, 30.06], [-4.31, -2.48, 44.49], [-4.31, 0.17, 43.8], [-2.01, -1.16, 43.15], [-4.31, -2.48, 42.08], [-4.31, 0.17, 41.21], [-2.01, -1.16, 40.33], [-4.31, -2.48, 39.44], [-4.31, 0.17, 38.54], [-2.01, -1.15, 37.66], [-4.31, -2.48, 36.76], [-4.31, 0.17, 35.9], [-2.02, -1.16, 35.03], [-4.29, -2.47, 34.04], [-4.23, 0.21, 33.37], [-1.97, -1.14, 32.42], [-6.74, -3.89, 30.6], [-2.01, 1.5, 44.49], [-6.61, -3.81, 43.8], [-6.6, -1.16, 43.15], [-2.01, 1.5, 42.08], [-6.61, -3.81, 41.21], [-6.61, -1.16, 40.33], [-2.01, 1.5, 39.44], [-6.61, -3.81, 38.54], [-6.61, -1.15, 37.66], [-2.01, 1.5, 36.76], [-6.58, -3.8, 35.82], [-6.55, -1.13, 34.96], [-1.98, 1.52, 34.12], [0.28, 0.17, 33.19], [-6.63, -1.17, 32.4], [-2.02, 1.49, 31.47]], "largest_force_eV_per_A": 0.044}, "notes_on_the_results": {"warnings": ["KNdTe₂'s bare levels, and so the dipole, are those of its partly filled plane, and may be far from a real surface's. So may the line-up, where the crystals hardly bond.", "The Fermi level has reached r²SCAN's own conduction band, whose carriers hold it back, so the barriers are less sure. The edges are read just behind the relaxed atoms.", "The joined cell has rearranged, moving an atom of Ti in TiW by 2.9 Å, and another search could end elsewhere."]}, "run_times": ["structure search with the learned potential PET-MAD and D3 (56 atoms): 119 s on 16 vCPUs (Intel Xeon).", "r²SCAN+rVV10 potentials and edges of a bulk crystal in our DFT code (4 atoms): 5 s on 16 vCPUs (AMD EPYC).", "HSE06 band edges of a bulk crystal in our DFT code (4 atoms): 37 s on 16 vCPUs (AMD EPYC).", "r²SCAN+rVV10 relaxation of a slab in our DFT code, 7 runs (24 to 56 atoms): 52 to 287 s each on 16 vCPUs (AMD EPYC, Intel Xeon).", "r²SCAN+rVV10 single point of a slab in our DFT code, 7 runs (24 to 56 atoms): 23 to 197 s each on 16 vCPUs (AMD EPYC, Intel Xeon)."]}